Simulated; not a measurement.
{"series": "Adsorption of MgCp2 on α-Al₂O₃(0001)", "what_changes": "how the surface is ended", "about": "These values are gathered from the members' own records, and the series may have further members that aren't given here. A pair of members is compared in the methods that have both. The methods disagree on it if two put it in opposite orders, each by more than any stated margin, and it's otherwise too close to tell if one is within that margin. Signs are counted likewise. A percentage is null where the mean size is within the margin. Agreement between methods doesn't show that they're right.", "quantities": [{"quantity": "adsorption energy, in eV", "methods_and_checks": ["Plane-wave PAW DFT, with one adsorbate in a periodic slab's cell. A learned potential proposed the poses, r²SCAN+rVV10 relaxed the best, and the other functionals took its lowest structure, which they relaxed again on metals and left as it was elsewhere, so another form may be lower in them. Each value is for the lowest structure found in which the adsorbate stays whole, counted from the clean slab and the free adsorbate, and is negative for binding. A member that reacted in every start, or in effect in its lowest structure, is missing. Reactions weren't searched for and no barrier was calculated, so a member with no remark on a lower product may be only metastable too. Members can also differ in their cell, as each one's coverage shows, and unlike surfaces in their slab's thickness and in how fully they're ended."], "members": [{"member": "bare α-Al₂O₃(0001)", "note": "0.7 per nm²; Mg bonded to the surface's O at 1.97 Å, with 7 Mg–C bonds much stretched; its class is unchecked against measurements; its own record has a doubt", "r²SCAN+rVV10": -3.57, "rev-vdW-DF2": -3.32, "RPBE-D3": -3.58, "HSE06-D3": -3.95, "ωB97M-V": -3.56}, {"member": "fluorinated α-Al₂O₃(0001), with 15.3 bridging F per nm²", "note": "0.7 per nm²; no bond to the surface; its class is unchecked against measurements", "r²SCAN+rVV10": -0.4, "rev-vdW-DF2": -0.34, "RPBE-D3": -0.42, "HSE06-D3": -0.51, "ωB97M-V": -0.45}, {"member": "hydroxylated α-Al₂O₃(0001), with 15.3 bridging OH per nm²", "note": "0.7 per nm²; Mg bonded to the surface's O at 2.08 Å, with 7 Mg–C bonds much stretched; its class is unchecked against measurements; its own record has a doubt", "r²SCAN+rVV10": -1.16, "rev-vdW-DF2": -1.12, "RPBE-D3": -1.44, "HSE06-D3": -1.44, "ωB97M-V": -1.12}], "agreement": {"margin": 0.05, "all methods": {"on_each_member's_sign": {"agree": 3, "disagree": 0}, "on_each_pair's_order": {"agree": 3, "disagree": 0}}, "rev-vdW-DF2 against r²SCAN+rVV10": {"on_each_member's_sign": {"agree": 3, "disagree": 0}, "on_each_pair's_order": {"agree": 3, "disagree": 0}, "mean_difference": 0.117, "mean_absolute_difference_as_percent_of_the_mean_size": 6.8, "mean_absolute_difference_in_changes_between_members_as_percent_of_their_mean_size": 6.6}, "RPBE-D3 against r²SCAN+rVV10": {"on_each_member's_sign": {"agree": 3, "disagree": 0}, "on_each_pair's_order": {"agree": 3, "disagree": 0}, "mean_difference": -0.103, "mean_absolute_difference_as_percent_of_the_mean_size": 6.0, "mean_absolute_difference_in_changes_between_members_as_percent_of_their_mean_size": 8.5}, "HSE06-D3 against r²SCAN+rVV10": {"on_each_member's_sign": {"agree": 3, "disagree": 0}, "on_each_pair's_order": {"agree": 3, "disagree": 0}, "mean_difference": -0.257, "mean_absolute_difference_as_percent_of_the_mean_size": 15.0, "mean_absolute_difference_in_changes_between_members_as_percent_of_their_mean_size": 8.5}, "ωB97M-V against r²SCAN+rVV10": {"on_each_member's_sign": {"agree": 3, "disagree": 0}, "on_each_pair's_order": {"agree": 3, "disagree": 0}, "mean_difference": 0.0, "mean_absolute_difference_as_percent_of_the_mean_size": 1.9, "mean_absolute_difference_in_changes_between_members_as_percent_of_their_mean_size": 2.8}}}]}